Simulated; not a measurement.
{"material": "P-3m1 BaMg₂Bi₂(0001) on I4/m Ba₂CaWO₆(110)", "family": "junctions of semiconductors and insulators", "design": {"substrate": "Ba2CaWO6", "film": "BaMg2Bi2", "fit": 1}, "method": "One abrupt interface between two stoichiometric slabs in vacuum, at 0 K, with the film strained to the substrate. Indices are on the axes of each space group's standard setting. Each crystal was relaxed beforehand in r²SCAN+rVV10 in VASP. The learned potential PET-MAD ranked its faces and endings, and with D3 chose the arrangement, and but for magnetic metals and some other magnets set the film's thinning and inner displacements and each slab's far face, which DFT holds as they are. r²SCAN+rVV10 in our DFT code (PAW, 480 eV, dipole correction) relaxed up to 6 Å on each side of the interface, and the same atoms of each slab alone, for up to three pairs of endings. The values are those of the pair with the highest work of separation less the cost of its two cuts, which is the potential's. Band edges are those of the unstrained bulk crystals in HSE06, plus any spin–orbit shift, lined up by the atoms' potentials in each slab's middle, and followed to the interface along any field there. The spin–orbit shifts of BaMg₂Bi₂ are HSE06's own, on that build. They're how far the whole zone's edges move, against the mean potential, when the coupling is turned on. The spin–orbit shifts of Ba₂CaWO₆ are from r²SCAN in VASP.", "check_against_measurements": {"summary": "The valence offsets were compared with published measurements on 103 pairs, whatever face was measured, and the conduction offsets on 40, many of them derived from measured gaps. They were 0.91 and 0.93 eV off (root mean square). Half of the valence offsets were within 0.38 eV, but 19 missed by over 1 eV, and the worst by 3.9 eV. Sorted afterwards, those with a face that is said to be made neutral by a partly filled plane, or with a warning of a field, did no better than predicting no change, and those with a gap of over 6 eV were about 1.2 eV off. The work and the dipole are unchecked. About a fifth of the library was added after this comparison: most of its magnets, ordered alloys and semimetals, every crystal of over 24 atoms, and those with Pr, Nd or a noble gas.", "properties": {"valence offset": {"bar": "missed, with a mean error in a change of 0.92 eV, against a bar of 0.35 and 1.76 for predicting no change", "least_change_taken_as_resolved": "0.95 eV"}, "conduction offset": {"bar": "missed, with a mean error in a change of 0.70 eV, against a bar of 0.35 and 1.42 for predicting no change", "least_change_taken_as_resolved": "0.95 eV"}}}, "known_limit": "Our DFT code often warns that a k-mesh, which is shifted off Γ, lacks the crystal's symmetry. For 107 bulk crystals with that warning, the HSE06 gaps were within 0.1 eV of VASP's. Its effect on the slabs is untested.", "warnings": ["Nothing tests how far the two crystals would react in time, or whether this interface could be grown. Other faces, endings or oxygen contents can give very different values."], "caution": "Some of these results are doubtful; see the notes after them.", "substrate": {"formula": "Ba2CaWO6", "space_group": "I4/m", "lattice_lengths_A": [5.925, 5.925, 8.382], "face": "(110)", "cells_in_the_ending": 1, "outer_planes_before_relaxing": "Ba₂O, O at 0.3 Å, CaWO₄ at 2.3 Å", "on_the_relaxed_bare_face": "each element's outermost atom lies at a depth of 0.0 Å for O, 0.3 Å for Ba, 2.2 Å for Ca and 2.3 Å for W", "hse06_gap_eV": 4.25, "r2scan_rvv10_gap_without_spin_orbit_coupling_eV": 3.27, "spin_orbit_coupling_included": true, "bare_ionisation_energy_eV": 5.28, "bare_electron_affinity_eV": 1.03}, "film": {"formula": "BaMg2Bi2", "space_group": "P-3m1", "lattice_lengths_A": [4.86, 4.86, 8.248], "face": "(0001)", "cells_in_the_ending": 1, "outer_planes_before_relaxing": "Mg, Bi at 0.9 Å", "on_the_relaxed_bare_face": "each element's outermost atom lies at a depth of 0.0 Å for Mg, 0.5 Å for Bi and 2.8 Å for Ba", "note": "The lattice lengths are the unstrained crystal's, and the bare levels the strained film's.", "hse06_gap_eV": 0.49, "r2scan_rvv10_gap_without_spin_orbit_coupling_eV": 1.05, "spin_orbit_coupling_included": true, "bare_ionisation_energy_eV": 3.61, "bare_electron_affinity_eV": 3.12}, "fit": "5 cells of BaMg₂Bi₂(0001) on 3 of Ba₂CaWO₆(110), with [1-100] along [001], in 105.3 Å² and 225 atoms; the film is strained by +3.4% and −0.4% in the plane and −0.9% along its normal", "values": {"valence_offset_eV": null, "conduction_offset_eV": null, "work_of_separation_J_per_m2": 1.21, "shortest_distance_across_A": 1.91, "interface_dipole_eV": null, "alignment": null}, "standard_errors": {}, "definitions": {"valence_offset_eV": "The film's valence edge less the substrate's.", "conduction_offset_eV": "The film's conduction edge less the substrate's.", "work_of_separation_J_per_m2": "The energy to part the interface into two relaxed slabs, with the film still strained.", "shortest_distance_across_A": "The shortest distance between an atom of the substrate and one of the film.", "interface_dipole_eV": "How far joining raises the film's levels against the substrate's, from where a common vacuum level puts them."}, "search": ["the learned potential PET-MAD, with D3's dispersion, relaxed 32 placings of 2 pairs of endings, and has a work of separation of 1.32 J/m² for this one", "Ba₂CaWO₆ ends, before relaxing and in one cell of its face, in Ba₂O, O at 0.3 Å, CaWO₄ at 2.3 Å", "BaMg₂Bi₂ ends, before relaxing and in one cell of its face, in Mg, Bi at 0.9 Å"], "other_endings": null, "bonding": "shortest distance across 1.91 Å (Mg–O, the film's atom first); contacts within 1.17 times their covalent radii and 0.7 Å of both atoms' shortest: Mg–O 4.7 per nm² at 1.91–2.10 Å, Bi–Ba 5.7 per nm² at 3.50–3.67 Å", "structure": {"cell_A": [[-5.928, 5.926, 0.0], [-5.922, -11.852, 0.0], [0.0, 0.0, 57.6]], "symbols": "O Ca W O O O O Ba Ba O O Ca W O O O O Ba Ba O O Ca W O O O O Ba Ba O O Ca W O O O O Ba Ba O O Ca W O O O O Ba Ba O O Ca W O O O O Ba Ba O O Ca W O O O O Ba Ba O O Ca W O O O O Ba Ba O O Ca W O O O O Ba Ba O O Ca W O O O O Ba Ba O O Ca W O O O O Ba Ba O O Ca W O O O O Ba Ba O O Ca W O O O O Ba Ba O O Ca W O O O O Ba Ba O O Ca W O O O O Ba Ba O Mg Bi Ba Bi Mg Mg Bi Ba Bi Mg Mg Bi Ba Bi Mg Mg Bi Ba Bi Mg Mg Bi Ba Bi Mg Mg Bi Ba Bi Mg Mg Bi Ba Bi Mg Mg Bi Ba Bi Mg Mg Bi Ba Bi Mg Mg Bi Ba Bi Mg Mg Bi Ba Bi Mg Mg Bi Ba Bi Mg Mg Bi Ba Bi Mg Mg Bi Ba Bi Mg Mg Bi Ba Bi Mg", "substrate_atoms": 150, "positions_from_the_learned_potential_A": [[-1.31, -1.32, 7.17], [-2.96, -2.96, 7.03], [-5.93, -0.0, 7.42], [-4.59, -1.32, 7.22], [-7.24, 1.33, 7.22], [-4.59, -4.6, 7.25], [-0.04, -0.04, 9.23], [-2.96, 0.01, 9.2], [-5.92, -2.97, 9.2], [-2.92, -2.93, 9.39], [-4.32, -4.32, 11.29], [-5.92, 0.0, 11.43], [-2.96, -2.96, 11.32], [-7.53, 1.6, 11.35], [-4.32, -1.6, 11.35], [-1.6, -1.6, 11.4], [-3.0, -3.0, 13.27], [-5.92, -2.96, 13.44], [-2.96, -0.0, 13.44], [-5.89, -5.89, 13.62], [-1.36, -1.36, 15.48], [-2.96, -2.96, 15.54], [-5.93, -0.0, 15.54], [-4.57, -1.36, 15.54], [-7.28, 1.36, 15.54], [-4.57, -4.57, 15.59], [-0.04, -0.04, 17.46], [-2.96, -0.0, 17.63], [-5.92, -2.96, 17.63], [-2.92, -2.92, 17.81], [-4.32, -4.32, 19.67], [-5.93, -0.0, 19.73], [-2.96, -2.96, 19.73], [-7.53, 1.6, 19.73], [-4.32, -1.6, 19.73], [-1.6, -1.6, 19.78], [-3.01, -3.02, 21.66], [-5.93, -2.95, 21.75], [-2.93, -0.0, 21.75], [-5.95, -5.86, 22.05], [-1.34, -1.37, 23.76], [-2.94, -2.94, 23.95], [-5.93, 0.01, 23.94], [-4.58, -1.34, 23.93], [-7.31, 1.33, 24.03], [-4.56, -4.57, 23.99], [-0.11, 0.06, 25.74], [-2.9, 0.04, 25.79], [-5.92, -2.97, 25.75], [-2.81, -2.66, 26.19], [-7.24, -7.24, 7.17], [-8.88, -8.88, 7.03], [-5.93, 5.92, 7.42], [-10.52, -7.24, 7.22], [-7.23, -10.52, 7.22], [-4.6, 1.33, 7.25], [-5.96, -5.96, 9.23], [-8.89, -5.92, 9.2], [-5.92, 2.96, 9.2], [-8.85, -8.85, 9.39], [-4.32, 1.61, 11.29], [-11.85, -5.92, 11.43], [-8.88, -8.89, 11.32], [-1.61, 1.6, 11.35], [-10.24, -7.53, 11.35], [-7.53, -7.53, 11.4], [-3.0, 2.92, 13.27], [-5.93, 2.96, 13.44], [-8.89, -5.93, 13.44], [-5.89, 0.04, 13.62], [-7.28, -7.28, 15.48], [-8.89, -8.89, 15.54], [-5.93, 5.93, 15.54], [-4.57, 4.57, 15.54], [-1.36, 1.36, 15.54], [-4.57, 1.36, 15.59], [-5.96, -5.96, 17.46], [-8.89, -5.93, 17.63], [-5.93, 2.96, 17.63], [-8.85, -8.85, 17.81], [-4.32, 1.6, 19.67], [-5.93, 5.93, 19.73], [-8.89, -8.89, 19.73], [-1.61, 1.6, 19.73], [-10.24, -7.53, 19.73], [-7.53, -7.53, 19.78], [-3.02, 2.94, 21.67], [-5.91, 3.0, 21.76], [-8.91, -5.93, 21.76], [-5.93, 0.05, 22.05], [-7.3, -7.23, 24.02], [-2.96, 2.95, 23.97], [-5.92, 5.91, 23.87], [-4.57, 4.54, 24.0], [-7.27, -10.49, 23.72], [-4.62, 1.37, 24.08], [-5.81, -5.9, 26.0], [-8.98, -5.93, 25.95], [-5.94, 3.07, 25.96], [-8.7, -9.05, 26.25], [-7.24, -1.32, 7.17], [-8.88, -2.96, 7.03], [-5.93, -5.93, 7.42], [-4.59, -7.24, 7.22], [-7.24, -4.59, 7.22], [-10.52, -4.6, 7.25], [-5.96, -0.04, 9.23], [-2.96, -5.92, 9.2], [-5.92, -8.89, 9.2], [-8.85, -2.93, 9.39], [-10.25, -4.32, 11.29], [-5.92, -5.92, 11.43], [-8.89, -2.96, 11.32], [-7.53, -4.32, 11.35], [-4.31, -7.53, 11.35], [-7.53, -1.6, 11.4], [-8.93, -3.0, 13.27], [-5.92, -8.89, 13.44], [-8.89, -0.0, 13.44], [-11.81, -5.89, 13.62], [-7.28, -1.36, 15.48], [-8.89, -2.96, 15.54], [-5.92, -5.93, 15.54], [-4.56, -7.28, 15.54], [-7.28, -4.57, 15.54], [-10.49, -4.57, 15.59], [-5.96, -0.04, 17.46], [-8.89, -0.0, 17.63], [-5.92, -8.89, 17.63], [-8.85, -2.92, 17.81], [-10.25, -4.32, 19.67], [-5.92, -5.93, 19.73], [-8.89, -2.96, 19.73], [-7.53, -4.32, 19.73], [-4.32, -7.53, 19.73], [-7.53, -1.6, 19.78], [-8.91, -2.99, 21.66], [-5.92, -8.93, 21.75], [-2.96, -5.92, 21.75], [-11.74, -5.98, 21.94], [-7.29, -1.37, 23.92], [-8.92, -2.99, 23.94], [-5.94, -5.92, 23.94], [-4.6, -7.28, 23.91], [-7.26, -4.55, 24.05], [-10.46, -4.61, 23.84], [-6.01, -0.15, 26.0], [-8.88, -0.04, 25.74], [-5.97, -8.95, 25.78], [-9.16, -3.03, 26.19], [-4.77, 4.73, 50.57], [-9.88, -4.37, 50.05], [-7.9, -6.34, 47.78], [-4.73, 4.7, 45.6], [-9.85, -4.4, 44.69], [-4.75, 4.72, 42.67], [-9.87, -4.38, 41.75], [-7.89, -6.36, 39.59], [-4.73, 4.7, 37.43], [-9.85, -4.4, 36.52], [-4.75, 4.72, 34.5], [-9.87, -4.38, 33.58], [-7.94, -6.3, 31.24], [-4.69, 4.67, 29.14], [-9.25, -2.98, 28.08], [-2.4, -4.75, 50.57], [-1.59, -2.0, 50.05], [-5.53, 1.95, 47.78], [-8.28, 1.15, 45.6], [-1.55, -2.03, 44.69], [-8.3, 1.16, 42.67], [-1.57, -2.01, 41.75], [-5.52, 1.94, 39.59], [-8.28, 1.15, 37.43], [-1.55, -2.03, 36.52], [-8.3, 1.16, 34.5], [-1.57, -2.01, 33.58], [-5.58, 1.99, 31.24], [-8.48, 0.79, 29.19], [-2.91, -2.6, 28.08], [-3.59, -0.01, 50.57], [-2.77, 2.74, 50.05], [-0.79, 0.77, 47.78], [-3.54, -0.04, 45.6], [-2.74, 2.71, 44.69], [-3.56, -0.02, 42.67], [-2.76, 2.73, 41.75], [-0.78, 0.75, 39.59], [-3.54, -0.04, 37.43], [-2.74, 2.71, 36.52], [-3.56, -0.02, 34.5], [-2.76, 2.73, 33.58], [-0.71, 0.69, 31.26], [-3.52, -0.03, 29.28], [-8.72, -9.05, 28.19], [-5.95, -8.3, 50.57], [-5.14, -5.56, 50.05], [-9.09, -1.6, 47.78], [-5.91, -8.33, 45.6], [-5.11, -5.58, 44.69], [-5.93, -8.32, 42.67], [-5.13, -5.57, 41.75], [-9.08, -1.62, 39.59], [-5.91, -8.33, 37.43], [-5.11, -5.58, 36.52], [-5.93, -8.32, 34.5], [-5.13, -5.57, 33.58], [-9.07, -1.67, 31.51], [-5.9, -8.36, 29.28], [-5.62, -5.82, 28.0], [-7.14, -3.56, 50.57], [-6.33, -0.82, 50.05], [-4.35, -2.79, 47.78], [-7.1, -3.59, 45.6], [-6.3, -0.84, 44.69], [-7.11, -3.58, 42.67], [-6.31, -0.82, 41.75], [-4.33, -2.8, 39.59], [-7.1, -3.59, 37.43], [-6.3, -0.84, 36.52], [-7.11, -3.58, 34.5], [-6.31, -0.82, 33.58], [-4.28, -2.8, 31.5], [-6.73, -3.41, 29.18], [-6.06, -0.31, 28.0]], "relaxed_positions_A": [[-1.31, -1.32, 7.17], [-2.96, -2.96, 7.03], [-5.93, -0.0, 7.42], [-4.59, -1.32, 7.22], [-7.24, 1.33, 7.22], [-4.59, -4.6, 7.25], [-0.04, -0.04, 9.23], [-2.96, 0.01, 9.2], [-5.92, -2.97, 9.2], [-2.92, -2.93, 9.39], [-4.32, -4.32, 11.29], [-5.92, 0.0, 11.43], [-2.96, -2.96, 11.32], [-7.53, 1.6, 11.35], [-4.32, -1.6, 11.35], [-1.6, -1.6, 11.4], [-3.0, -3.0, 13.27], [-5.92, -2.96, 13.44], [-2.96, 0.0, 13.44], [-5.89, -5.89, 13.62], [-1.36, -1.36, 15.48], [-2.96, -2.96, 15.54], [-5.93, 0.0, 15.54], [-4.57, -1.36, 15.54], [-7.28, 1.36, 15.54], [-4.57, -4.57, 15.59], [-0.04, -0.04, 17.46], [-2.96, 0.0, 17.63], [-5.92, -2.96, 17.63], [-2.92, -2.92, 17.81], [-4.32, -4.32, 19.67], [-5.93, 0.0, 19.73], [-2.96, -2.96, 19.73], [-7.53, 1.6, 19.73], [-4.32, -1.6, 19.73], [-1.6, -1.6, 19.78], [-3.01, -3.02, 21.64], [-5.92, -2.96, 21.8], [-2.93, -0.0, 21.79], [-5.94, -5.86, 22.04], [-1.33, -1.38, 23.71], [-2.92, -2.94, 23.97], [-5.92, 0.0, 23.94], [-4.56, -1.34, 23.88], [-7.31, 1.31, 23.99], [-4.53, -4.57, 23.94], [-0.12, 0.06, 25.71], [-2.87, 0.06, 25.81], [-5.88, -2.98, 25.75], [-2.78, -2.61, 26.19], [-7.24, -7.24, 7.17], [-8.88, -8.88, 7.03], [-5.93, 5.92, 7.42], [-10.52, -7.24, 7.22], [-7.23, -10.52, 7.22], [-4.6, 1.33, 7.25], [-5.96, -5.96, 9.23], [-8.89, -5.92, 9.2], [-5.92, 2.96, 9.2], [-8.85, -8.85, 9.39], [-4.32, 1.61, 11.29], [-11.85, -5.92, 11.43], [-8.88, -8.89, 11.32], [-1.61, 1.6, 11.35], [-10.24, -7.53, 11.35], [-7.53, -7.53, 11.4], [-3.0, 2.92, 13.27], [-5.93, 2.96, 13.44], [-8.89, -5.93, 13.44], [-5.89, 0.04, 13.62], [-7.28, -7.28, 15.48], [-8.89, -8.89, 15.54], [-5.93, 5.93, 15.54], [-4.57, 4.57, 15.54], [-1.36, 1.36, 15.54], [-4.57, 1.36, 15.59], [-5.96, -5.96, 17.46], [-8.89, -5.93, 17.63], [-5.93, 2.96, 17.63], [-8.85, -8.85, 17.81], [-4.32, 1.6, 19.67], [-5.93, 5.93, 19.73], [-8.89, -8.89, 19.73], [-1.61, 1.6, 19.73], [-10.24, -7.53, 19.73], [-7.53, -7.53, 19.78], [-3.02, 2.94, 21.65], [-5.91, 2.99, 21.8], [-8.91, -5.94, 21.81], [-5.92, 0.06, 22.04], [-7.29, -7.24, 23.99], [-2.96, 2.95, 23.99], [-5.9, 5.9, 23.86], [-4.56, 4.53, 23.96], [-7.27, -10.5, 23.7], [-4.62, 1.37, 24.06], [-5.79, -5.89, 25.95], [-8.97, -5.95, 26.04], [-5.91, 3.04, 26.04], [-8.71, -9.02, 26.24], [-7.24, -1.32, 7.17], [-8.88, -2.96, 7.03], [-5.93, -5.93, 7.42], [-4.59, -7.24, 7.22], [-7.24, -4.59, 7.22], [-10.52, -4.6, 7.25], [-5.96, -0.04, 9.23], [-2.96, -5.92, 9.2], [-5.92, -8.89, 9.2], [-8.85, -2.93, 9.39], [-10.25, -4.32, 11.29], [-5.92, -5.92, 11.43], [-8.89, -2.96, 11.32], [-7.53, -4.32, 11.35], [-4.31, -7.53, 11.35], [-7.53, -1.6, 11.4], [-8.93, -3.0, 13.27], [-5.92, -8.89, 13.44], [-8.89, 0.0, 13.44], [-11.81, -5.89, 13.62], [-7.28, -1.36, 15.48], [-8.89, -2.96, 15.54], [-5.92, -5.93, 15.54], [-4.56, -7.28, 15.54], [-7.28, -4.57, 15.54], [-10.49, -4.57, 15.59], [-5.96, -0.04, 17.46], [-8.89, 0.0, 17.63], [-5.92, -8.89, 17.63], [-8.85, -2.92, 17.81], [-10.25, -4.32, 19.67], [-5.92, -5.93, 19.73], [-8.89, -2.96, 19.73], [-7.53, -4.32, 19.73], [-4.32, -7.53, 19.73], [-7.53, -1.6, 19.78], [-8.91, -3.0, 21.64], [-5.91, -8.94, 21.79], [-2.96, -5.92, 21.8], [-11.72, -5.96, 21.91], [-7.28, -1.4, 23.88], [-8.91, -3.0, 23.96], [-5.93, -5.93, 23.94], [-4.59, -7.29, 23.86], [-7.25, -4.55, 24.0], [-10.46, -4.61, 23.81], [-6.01, -0.18, 25.95], [-8.87, -0.08, 25.74], [-5.98, -8.97, 25.8], [-9.19, -3.01, 26.18], [-4.82, 4.79, 50.54], [-9.93, -4.32, 50.03], [-7.95, -6.29, 47.76], [-4.78, 4.76, 45.58], [-9.9, -4.35, 44.67], [-4.79, 4.77, 42.64], [-9.91, -4.33, 41.73], [-7.94, -6.31, 39.57], [-4.78, 4.76, 37.41], [-9.9, -4.35, 36.49], [-4.79, 4.77, 34.47], [-9.91, -4.33, 33.56], [-8.0, -6.29, 31.28], [-4.77, 4.73, 29.07], [-9.29, -2.95, 28.08], [-2.44, -4.7, 50.54], [-1.63, -1.95, 50.03], [-5.58, 2.0, 47.76], [-8.33, 1.2, 45.58], [-1.6, -1.98, 44.67], [-8.35, 1.22, 42.64], [-1.62, -1.96, 41.73], [-5.57, 1.99, 39.57], [-8.33, 1.2, 37.41], [-1.6, -1.98, 36.49], [-8.35, 1.22, 34.47], [-1.62, -1.96, 33.56], [-5.59, 2.05, 31.29], [-8.54, 0.81, 29.14], [-2.9, -2.55, 28.09], [-3.63, 0.05, 50.54], [-2.82, 2.79, 50.03], [-0.84, 0.82, 47.76], [-3.59, 0.02, 45.58], [-2.79, 2.77, 44.67], [-3.61, 0.03, 42.64], [-2.8, 2.78, 41.73], [-0.83, 0.81, 39.57], [-3.59, 0.02, 37.41], [-2.79, 2.77, 36.49], [-3.61, 0.03, 34.47], [-2.8, 2.78, 33.56], [-0.76, 0.74, 31.29], [-3.56, 0.03, 29.24], [-8.75, -9.02, 28.2], [-6.0, -8.25, 50.54], [-5.19, -5.51, 50.03], [-9.13, -1.55, 47.76], [-5.96, -8.28, 45.58], [-5.15, -5.53, 44.67], [-5.97, -8.26, 42.64], [-5.17, -5.51, 41.73], [-9.12, -1.56, 39.57], [-5.96, -8.28, 37.41], [-5.15, -5.53, 36.49], [-5.97, -8.26, 34.47], [-5.17, -5.51, 33.56], [-9.12, -1.62, 31.54], [-5.96, -8.32, 29.24], [-5.57, -5.77, 28.03], [-7.19, -3.51, 50.54], [-6.38, -0.76, 50.03], [-4.39, -2.74, 47.76], [-7.14, -3.54, 45.58], [-6.34, -0.79, 44.67], [-7.16, -3.52, 42.64], [-6.36, -0.77, 41.73], [-4.38, -2.75, 39.57], [-7.14, -3.54, 37.41], [-6.34, -0.79, 36.49], [-7.16, -3.52, 34.47], [-6.36, -0.77, 33.56], [-4.33, -2.75, 31.54], [-6.76, -3.35, 29.15], [-6.11, -0.37, 28.03]], "largest_force_eV_per_A": 0.068}, "notes_on_the_results": {"warnings": ["The joined cell has rearranged, moving an atom of Mg in BaMg₂Bi₂ by 1.5 Å, and another search could end elsewhere.", "The crystals have begun to react or mix, and the values include that. These atoms have lost at least half of their shortest bonds to their own crystal, and are bonded to the other: 1 Bi of BaMg₂Bi₂ (from Mg to Ba).", "The comparison with measurements had no search of the whole zone, and took every spin–orbit shift from r²SCAN, so it doesn't test how the edges of BaMg₂Bi₂ are found here."], "why_null": "Values of valence_offset_eV, conduction_offset_eV, interface_dipole_eV, alignment and other_endings that aren't known to be sound are left out."}, "run_times": ["structure search with the learned potential PET-MAD and D3 (225 atoms): 580 s on 16 vCPUs (Intel Xeon).", "r²SCAN+rVV10 potentials and edges of a bulk crystal in our DFT code, 2 runs (5 to 10 atoms): 4 to 16 s each on 16 vCPUs (AMD EPYC, Intel Xeon).", "HSE06 band edges of a bulk crystal in our DFT code, 2 runs (5 to 10 atoms): 9 to 11 s each on 16 vCPUs (AMD EPYC).", "r²SCAN+rVV10 relaxation of a slab in our DFT code, 5 runs (75 to 225 atoms): 64 to 1,440 s each on 16 vCPUs (AMD EPYC).", "r²SCAN+rVV10 single point of a slab in our DFT code, 2 runs (225 atoms): 246 to 346 s each on 60 vCPUs (AMD EPYC).", "r²SCAN+rVV10 single point of a slab in our DFT code, 3 runs (75 to 150 atoms): 61 to 191 s each on 16 vCPUs (AMD EPYC, Intel Xeon).", "HSE06 band edges of Ba₂CaWO₆, at listed points and over the zone, in our DFT code (10 atoms): 17 s on 16 vCPUs (AMD EPYC).", "HSE06 band edges of BaMg₂Bi₂, at listed points and over the zone, in our DFT code (5 atoms): 14 s on 16 vCPUs (Intel Xeon).", "HSE06 band edges of BaMg₂Bi₂ over the zone, without and with spin–orbit coupling, each started from r²SCAN, in our DFT code (5 atoms): 392 s on 16 vCPUs (Intel Xeon)."]}